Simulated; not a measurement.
{"property": "nucleation of a metal on a surface: a small cluster, flat against heaped", "metal": "Bi", "atoms": 3, "substrate": "bare TaC(100)", "series": ["Bi clusters on bare TaC(100), by the number of atoms", "Clusters of 3 atoms on bare TaC(100), by the metal", "Clusters of 3 Bi atoms, by the substrate"], "slab": "The slab was cut from the bulk crystal, with 4 atomic layers. The lowest 2 are held at the bulk's places. Its cell has 104 atoms. ", "method": "Plane-wave PAW DFT, with a dipole correction, a 3×3 k-mesh and 0.15 eV of Gaussian smearing, from which the energies are extrapolated to none. r²SCAN+rVV10 (cutoff 450 eV) chose the structures. RPBE (420 eV) and PBEsol (420 eV) relaxed those again wherever they give a value, with no wider search. All are on r²SCAN+rVV10's lattice. In the DFT code each final energy had a search for lower electronic states with collinear spins, which doesn't try every magnetic order. There is no spin–orbit, zero-point or thermal term, and no vibrations were calculated. The free atom is in each method's lowest state, which needn't be the real atom's.", "search": "The learned potentials PET-MAD-S v1.6.0 and PET-OMat-S v1.0.0 (with D3) and a third one relaxed 370 random, grown and altered starts, and any that split or came within 4.3 Å of its periodic image was dropped. r²SCAN+rVV10 at 450 eV on a 2×2 k-mesh shifted off Γ began to relax 14 of their low structures, and went on with 7, of which 4 had the full settings. A potential also chose some of the relaxations' steps, but every structure here ends on DFT's own forces (at most 0.06 eV/Å, or 0.08 in the other relaxed methods).", "definitions": "A cluster is heaped if an atom sits on top of others, or stands over 1.2 Å above one and clearly further from the slab, so an upright one counts. Any other is called flat, and can be tilted, puckered or even three-dimensional. Either may be a saddle. One under which a bond of the slab has parted counts apart, as reacted. Reactions, alloying and defects weren't searched for. But for their difference, the energies are of the lower of flat and heaped, and a positive binding is a gain.", "known_errors": "This method missed our own marks against measurements. In r²SCAN+rVV10, dimers' binding on metals had a median error of 47% (0.09 eV; always guessing the measured median gives 34%), too strong in 6 of 14, with the right sign in 10 of 11 changes over 0.1 eV. Lone atoms' binding, nearly all on metals, had a median error of 26% (0.53 eV; always guessing the measured median gives 15%), too strong in 21 of 26, with the right sign in 48 of 62 changes over 0.1 eV. Whether the flat cluster of six is the lower gave the observed wetting in 50 of 59 pairs, and wrongly said 'wets' in 9 and 'does not wet' in 0, while guessing that metals alone are wetted gets 50. No nitride, silica or passivated face was among these. A search of twice the effort from another seed, on 25 random pairs of this sort, ended over 0.1 eV lower for 8 of 129 structures and as much higher for 1 (by at most 1.2 eV, or 11% of that one's binding against free atoms). It found 6 forms that the first hadn't, and missed 3. With a denser mesh (and a metal one layer thicker) or a wider sheet, the binding per atom of 12 clusters of four against free atoms moved by at most 0.09 eV (2%). Heaped less flat moved by at most 0.11 eV (10% of its mean size), but for one case whose new search missed the lowest heap, by 2.0 eV.", "energies_eV": {"heaped less flat, for the whole cluster (positive if flat is lower)": {"r²SCAN+rVV10": 1.47}, "binding per atom, against lone adatoms": {"r²SCAN+rVV10": -0.24, "RPBE": -0.09, "PBEsol": -0.26}, "binding of the last atom, against a lone adatom": {"r²SCAN+rVV10": -0.39, "RPBE": 0.03, "PBEsol": -0.54}, "binding per atom, against free atoms": {"r²SCAN+rVV10": 2.68, "RPBE": 2.18, "PBEsol": 2.97}}, "agreement_on_the_sign": {"binding per atom, against lone adatoms": "all 3 methods agree"}, "changes_of_form": ["In RPBE the heaped cluster became flat.", "In PBEsol the heaped cluster became flat."], "structures_in_r²SCAN+rVV10": {"surface_cell_ang": [[11.35, 0.0], [0.0, 11.35]], "flat": {"shape": "planar", "raised_atoms": 0, "distances_between_neighbours_ang": [2.94, 3.05, 3.05], "each_atom's_nearest_in_the_slab_ang": ["Ta 3.05, C 3.47", "C 3.10, Ta 3.15, Ta 3.19, C 3.27", "Ta 3.05, C 3.49"], "heights_over_the_clean_slab's_highest_atom_but_H_ang": [2.91, 2.67, 2.92], "largest_move_of_a_slab_atom_but_H_ang": 0.11, "bader_charge_e": -0.43, "atoms'_Hirshfeld_moments_muB": [0.0, 0.0, 0.0], "moment_of_the_cell_muB": 0.0, "work_function_eV": 4.27, "binding_within_the_cluster_lifted_off_and_frozen_eV": 4.26, "binding_of_that_frozen_cluster_to_the_slab_eV": 3.8, "distance_to_its_periodic_image_ang": 8.3, "atoms_from_its_middle_ang": ["Bi 0.11 1.72 0.08", "Bi 1.46 -1.01 -0.16", "Bi -1.57 -0.70 0.08"], "nearest_slab_atoms_ang": ["Ta -2.14 -0.46 -2.90", "Ta -0.38 2.18 -2.90", "C 2.72 -1.79 -2.89", "Ta 0.49 -2.20 -2.91", "Ta 2.23 0.42 -2.91", "C 0.04 -0.01 -2.94", "C 1.83 2.61 -2.86", "C -1.69 -2.66 -2.86"]}, "heaped": {"shape": "planar", "raised_atoms": 1, "distances_between_neighbours_ang": [2.9, 3.03, 3.3], "each_atom's_nearest_in_the_slab_ang": ["C 2.90, Ta 3.11, Ta 3.14", "C 5.14", "C 2.97, Ta 3.10, Ta 3.13, C 3.19"], "heights_over_the_clean_slab's_highest_atom_but_H_ang": [2.57, 5.0, 2.55], "largest_move_of_a_slab_atom_but_H_ang": 0.13, "bader_charge_e": -0.4, "atoms'_Hirshfeld_moments_muB": [0.0, 0.8, 0.0], "moment_of_the_cell_muB": 1.1, "work_function_eV": 4.03, "binding_within_the_cluster_lifted_off_and_frozen_eV": 4.14, "binding_of_that_frozen_cluster_to_the_slab_eV": 2.45, "distance_to_its_periodic_image_ang": 8.8, "atoms_from_its_middle_ang": ["Bi 1.03 1.35 -0.80", "Bi -0.25 0.05 1.62", "Bi -0.79 -1.41 -0.82"], "nearest_slab_atoms_ang": ["C 1.72 2.31 -3.44", "C -0.06 -0.33 -3.50", "Ta -2.25 -0.75 -3.47", "Ta -0.50 1.86 -3.46", "Ta 0.40 -2.52 -3.49", "Ta 2.13 0.10 -3.47", "C -1.81 -2.96 -3.41"]}}, "lone_adatom": {"binding_against_the_free_atom_eV": {"r²SCAN+rVV10": 2.92, "RPBE": 2.27, "PBEsol": 3.23}, "in_r²SCAN+rVV10": {"each_atom's_nearest_in_the_slab_ang": ["C 2.28"], "heights_over_the_clean_slab's_highest_atom_but_H_ang": [2.14], "largest_move_of_a_slab_atom_but_H_ang": 0.14, "bader_charge_e": -0.11, "atoms'_Hirshfeld_moments_muB": [0.0], "moment_of_the_cell_muB": 0.0, "work_function_eV": 3.71}}, "free_atom's_unpaired_electrons": {"r²SCAN+rVV10": 3.0, "RPBE": 3.0, "PBEsol": 3.0}, "clean_slab_in_r²SCAN+rVV10": {"work_function_eV": 3.57}, "other_runs": "Those of the lone adatom, the clean slab and the other references are in this pair's record of two atoms, and each smaller cluster's in its own.", "run_times": ["relaxations with a learned potential, and not DFT, 3 runs (107 atoms): 1 to 10 s each on one shared H100.", "search for a cluster's structures on the learned potential PET-MAD-S v1.6.0 (107 atoms): 486 s on 8 vCPUs (AMD EPYC).", "search for a cluster's structures on the learned potential PET-OMat-S v1.0.0 (107 atoms): 413 s on 8 vCPUs (AMD EPYC).", "r²SCAN+rVV10 points of a first look at a cluster, in the DFT code, 5 runs (107 atoms): 12 to 13 s each on one H100.", "r²SCAN+rVV10 points of a first look at a cluster (first steps chosen on PET-OMat-S v1.0.0, corrected to them), in the DFT code, 4 runs (107 atoms): 18 to 19 s each on one H100.", "r²SCAN+rVV10 points of a first look at a cluster (first steps chosen on PET-MAD-S v1.6.0, corrected to them), in the DFT code, 5 runs (107 atoms): 19 to 21 s each on one H100.", "r²SCAN+rVV10 points that relax a cluster (first steps chosen on PET-MAD-S v1.6.0, corrected to them), in the DFT code, 2 runs (107 atoms): 22 to 53 s each on one H100.", "r²SCAN+rVV10 points that relax a cluster, with the search for lower states, in the DFT code, 2 runs (107 atoms): 52 to 108 s each on one H100.", "r²SCAN+rVV10 points that relax a cluster, with the search for lower states (first steps chosen on PET-OMat-S v1.0.0, corrected to them), in the DFT code (107 atoms): 62 s on one H100.", "r²SCAN+rVV10 points that relax a cluster, with the search for lower states (first steps chosen on PET-MAD-S v1.6.0, corrected to them), in the DFT code (107 atoms): 111 s on one H100.", "RPBE points that relax a cluster, with the search for lower states (first steps chosen on PET-OMat-S v1.0.0, corrected to them), in the DFT code (107 atoms): 37 s on one H100.", "PBEsol points that relax a cluster, with the search for lower states (first steps chosen on PET-OMat-S v1.0.0, corrected to them), in the DFT code (107 atoms): 40 s on one H100.", "r²SCAN+rVV10 single points of a cluster lifted off its slab, with the search for lower states, in the DFT code, 2 runs (3 atoms): 9 s each on one H100.", "RPBE points that relax a cluster, with the search for lower states (first steps chosen on PET-MAD-S v1.6.0, corrected to them), in the DFT code (107 atoms): 132 s on one H100.", "PBEsol points that relax a cluster, with the search for lower states (first steps chosen on PET-MAD-S v1.6.0, corrected to them), in the DFT code (107 atoms): 128 s on one H100."]}